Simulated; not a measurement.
{"formula": "Ag3O2(CO3)2", "space_group": "P2_1/c", "property": "band gap", "method": {"name": "HSE06, without phonons or spin–orbit coupling", "program": "dft", "known_error": "We have no test on such magnets, and in our tests on 44 magnetic insulators of 3d metals HSE06 missed the measured gap by 0.7 eV on average."}, "notes": ["Whether the gap is direct is judged in the zone of the magnetic cell, which is twice as large as the crystal's primitive cell and folds its bands.", "The remaining notes are on the crystal's structure and ground state.", "r²SCAN can choose the wrong magnetic order, or give one to a crystal that really has none."], "structure": {"cell": {"a": 5.149, "b": 5.999, "c": 11.204, "beta": 91.95}, "sites": [["Ag", "2a", 0, 0, 0], ["Ag", "4e", 0.2441, 0.0081, 0.5908], ["C", "4e", 0.3274, 0.6842, 0.3202], ["O", "4e", 0.0711, 0.1845, 0.4553], ["O", "4e", 0.1099, 0.5799, 0.3321], ["O", "4e", 0.4155, 0.7062, 0.2161], ["O", "4e", 0.4494, 0.7378, 0.9124]], "relaxed_in": "r²SCAN", "starting_structure": "a guess, made by putting other elements into another crystal's structure, and relaxing or resizing it with learned potentials"}, "values": {"band_gap_eV": 0.93, "gap_type": "indirect", "least_direct_gap_eV": 1.22, "sizes_of_the_largest_moments_within_atomic_spheres_μB": {"Ag": 0.24, "O": 0.11}}, "ground_state": {"method": "r²SCAN", "program": "dft", "energy_above_hull_meV_per_atom": 55, "band_gap_eV": 0.18, "magnetic_order": "antiferromagnetic"}, "run_times": {"this_property": ["HSE06 single point with band energies, 3 runs (52 atoms, 12 k-points, spin-polarised): from 1.9 min (bands at 5 k-points) to 2.4 min (bands at 10 k-points) on 32 vCPUs (AMD EPYC), summing to 6.4 min.", "PBEsol+U single point (52 atoms, 4 k-points, spin-polarised): 23 s on 4 vCPUs (AMD EPYC).", "HSE06 single point (52 atoms, 12 k-points, spin-polarised): 10 min on 32 vCPUs (AMD EPYC).", "Together these used 8.8 vCPU-hours."]}}